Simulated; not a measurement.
{"reaction": "MoO2(acac)2 + OH → MoO2(CH3C(O)CHC(CH2)O)(acac) + H2O", "what": "Abstraction in the gas: OH takes H from C.", "abbreviations": {"acac": "acetylacetonate, C5H7O2"}, "about": "One reaction of two uncharged molecules in the gas. The first is a precursor for atomic layer or chemical vapour deposition, a fragment of one or the product of its earlier exchanges, and the other a co-reactant, etchant, by-product or radical that it may meet. Such reactions run where doses overlap, and are only analogues of those on a surface. The reaction was listed by rule, so the same pair may react faster in another way, and its molecules may never have been made. Each is taken as a monomer, though some, such as BH3 and many of Al's, dimerise. Formulas show which atoms are joined, and no multiple bonds.", "method": {"program": "PySCF 2.15.1, in Gaussian basis sets with density fitting. Elements beyond Kr have scalar-relativistic core potentials, and lighter ones no relativity.", "search": "The learned potential OrbMol-v2 searched each molecule's shapes, conformers and spins. It sought the path from random guesses with the bonds half made, and by drawing the free molecules together, and followed each saddle down on both sides. Isomers of one complex are taken to interconvert freely.", "structures": "The lowest few forms of each molecule and the lowest path's saddles were relaxed in ωB97X-D3(BJ), in def2-TZVP with def2-SVP on C and H. So were that path's intermediates, and the reactants' complex and the deepest one where the potential binds them by over 34 kJ/mol, in one whole spin. That functional also gave the harmonic vibrations (by finite differences), the dipoles, the Mayer bond orders and the Hirshfeld charges, whose free atoms are spherical, spin-restricted Hartree–Fock ones.", "energies": "Single points on those structures in def2-TZVPD, with no counterpoise correction. ωB97M-V is the main method, and each molecule has the spin that is lowest in it. Open shells are unrestricted, and so is a singlet saddle, pair's complex or molecule with a partly filled d shell, where ωB97X-D3(BJ) finds that lower. Those states were tested for stability only in that functional, from which the others start. The d⁰ molecules of Cr, Ru and Os were tested too, unless a doubt says otherwise, but are taken as open shells only where all four functionals prefer that by 8 kJ/mol or more, since exact exchange favours it. Other singlet molecules are restricted and untested. r²SCAN has no exact exchange, and usually puts barriers too low. Spin–orbit coupling is left out, but for the levels of free O, OH and halogen atoms, which are from separate first-order PBE0 runs in our DFT code.", "thermal_terms": "Ideal gases at 1 bar, of rigid rotors with unscaled harmonic vibrations, each in one conformer. The entropy of modes under about 100 cm⁻¹ is damped by Grimme's formula. All the methods share these terms.", "rates": "Transition-state theory from the free reactants over each saddle, with Eckart's tunnelling. That is in series with their meeting, as hard spheres 5 Å across, and with the products' parting, by detailed balance with such a meeting (or for a single product, with its falling apart at kT/h). They're forward rates, in the limit of high pressure, with any complex in a steady state. An error of 10 kJ/mol changes one eightfold at 300 °C. The shared entropies' error can be tenfold too, and isn't in the spread."}, "known_errors": ["Against measurements on small molecules, ωB97M-V missed three of our five marks. Its reaction enthalpies are off by 7 kJ/mol on average (8%) in 27 cases with no transition metal, which passed, and by 20 (24%) in 14 with one, which missed. Its 16 rates of abstraction are off threefold on average, which passed. Its 12 other rates are off twentyfold, and their changes between like cases by 106%, which missed. The worst are its only two of transition metals: Ti(NMe2)4 with NH3 is ten million times too slow, for no known reason, and Fe(CO)4 with H2, which changes spin, 20,000 times too fast. Its 20 activation energies are off by 7 kJ/mol (42%), which missed. In that order CCSD(T), which lacks that Ti case, is off by 6%, 16%, elevenfold, eightfold and 21%. Four more cases have no calculated rate. Nearly all the rates are of silanes and germanes, and none is of Mo, W, Ru, Rh or Ir, nor of an exchange between centres, a silylation, an addition to an oxo or a transfer of O.", "In 47 random cases with a rate, most of them small, a separate search from other random starts gave one over ten times higher in 1 (2%), by 300,000 times, and over ten times lower in 2.", "DFT refines only the potential's lowest saddle for a stage, unless that fails. "], "molecules": {"MoO2(acac)2": {"spin": "singlet", "reacting_bonds": ["C–H 1.10 Å, order 0.95"], "charges_e": ["Mo +0.93", "C -0.11"], "dipole_D": 7.13, "symmetry_number": 2}, "OH": {"spin": "doublet", "dipole_D": 1.75, "symmetry_number": 1}, "MoO2(CH3C(O)CHC(CH2)O)(acac)": {"spin": "doublet", "charges_e": ["Mo +0.92"], "dipole_D": 6.4, "symmetry_number": 1}, "H2O": {"spin": "singlet", "reacting_bonds": ["O–H 0.96 Å, order 1.00"], "dipole_D": 2.05, "symmetry_number": 2}}, "reaction_enthalpy_at_298_K_kJ_mol": {"ωB97M-V": -101.0, "PW6B95-D3(BJ)": -105.0, "PBE0-D3(BJ)": -104.4, "r²SCAN-D4": -110.6, "range": "9.6 kJ/mol, 9% of their mean size", "signs": "agree"}, "of_which_zero_point_kJ_mol": -1.7, "reaction_entropy_at_298_K_J_mol_K": 11.2, "ωB97M-V_reaction_free_energy_at_1_bar_kJ_mol": {"100 °C": -105.3, "200 °C": -106.4, "300 °C": -107.7, "400 °C": -108.9}, "paths": [{"whole_spin": "doublet", "tries": 224, "path": "The lowest found. A lower one may exist.", "stages": [{"saddle_between": "the reactants' complex and the products' complex, by descents on the potential, whose saddle is like this one", "imaginary_mode_cm-1": "1262i", "enthalpy_over_the_free_reactants_at_298_K_kJ_mol": {"ωB97M-V": -10.8, "PW6B95-D3(BJ)": -19.7, "PBE0-D3(BJ)": -25.7, "r²SCAN-D4": -39.3, "range": "28.5 kJ/mol, 119% of their mean size", "signs": "agree"}, "of_which_zero_point_kJ_mol": -3.7, "entropy_at_298_K_J_mol_K": -150.8, "parting": ["C–H 1.22 Å, order 0.67"], "forming": ["O–H 1.32 Å, order 0.36"], "charge_on_the_first_reactants_atoms_e": 0.11, "spin_on_them": 0.36, "structure_Å": "Mo 0.00 0.00 0.00; C 3.38 -2.40 -1.87; H 3.06 -2.41 -2.92; H 3.85 -3.37 -1.63; H 4.12 -1.59 -1.76; C 2.19 -2.10 -1.00; O 1.67 -0.96 -1.13; C 1.70 -3.08 -0.09; H 2.27 -4.01 0.03; C 0.55 -2.91 0.65; C 0.17 -3.89 1.70; H 0.58 -3.35 2.72; H -0.92 -3.97 1.85; H 0.69 -4.85 1.65; O -0.25 -1.89 0.56; C 3.69 -0.27 2.68; H 3.27 0.00 3.67; H 3.71 -1.37 2.64; H 4.70 0.13 2.60; C 2.76 0.25 1.61; O 1.62 -0.28 1.54; C 3.19 1.30 0.76; H 4.20 1.69 0.89; C 2.36 1.92 -0.16; C 2.84 3.11 -0.96; H 2.16 3.95 -0.78; H 2.78 2.86 -2.03; H 3.87 3.39 -0.70; O 1.15 1.58 -0.43; O -0.93 0.02 -1.39; O -0.97 0.69 1.17; O 1.11 -2.48 3.56; H 1.12 -1.69 2.98"}], "lowest_complexes_found": [{"what": "the products' complex", "enthalpy_over_the_free_reactants_at_298_K_kJ_mol": {"ωB97M-V": -132.8, "PW6B95-D3(BJ)": -136.3, "PBE0-D3(BJ)": -136.7, "r²SCAN-D4": -144.2, "range": "11.4 kJ/mol, 8% of their mean size", "signs": "agree"}, "entropy_at_298_K_J_mol_K": -120.7, "parting": ["C–H 4.74 Å, order 0.00"], "forming": ["O–H 0.97 Å, order 1.00"], "charge_on_the_first_reactants_atoms_e": 0.17, "spin_on_them": 1.0}, {"what": "the reactants' complex", "enthalpy_over_the_free_reactants_at_298_K_kJ_mol": {"ωB97M-V": -35.5, "PW6B95-D3(BJ)": -38.1, "PBE0-D3(BJ)": -40.3, "r²SCAN-D4": -50.0, "range": "14.5 kJ/mol, 35% of their mean size", "signs": "agree"}, "entropy_at_298_K_J_mol_K": -127.1, "parting": ["C–H 1.10 Å, order 0.94"], "forming": ["O–H 3.01 Å, order 0.00"], "other_bonds_between_the_two": ["C–O 2.42 Å, order 0.16"], "charge_on_the_first_reactants_atoms_e": 0.14, "spin_on_them": 0.16}]}], "rates": {"°C": [100, 200, 300, 400], "log10_rate_constant_cm3_per_molecule_and_s": {"ωB97M-V": [-12.8, -12.9, -13.0, -13.0], "PW6B95-D3(BJ)": [-11.5, -11.9, -12.2, -12.3], "PBE0-D3(BJ)": [-10.7, -11.3, -11.6, -11.8], "r²SCAN-D4": [-9.4, -9.9, -10.4, -10.8], "range": [3.4, 3.0, 2.6, 2.2]}, "ωB97M-V_log10_chance_per_collision": [-3.5, -3.7, -3.8, -3.8], "ωB97M-V_limited_at_300_°C_by": "a saddle", "ωB97M-V_tunnelling_factor_at_the_highest_saddle": [1.0, 1.0, 1.0, 1.0]}, "doubts": ["Some of these results are doubtful; see the notes after them."], "notes_on_the_results": {"doubts": ["Its highest saddle lies below the free reactants in electronic energy, where transition-state theory overstates the rate. No barrier was sought on the way into the complex before it."]}, "run_times": ["search over shapes, conformers and spins, with the learned potential OrbMol-v2, 2 runs (30 to 31 atoms): 164 to 189 s each on 16 vCPUs (AMD EPYC).", "ωB97X-D3(BJ) relaxations and vibrations, and single points in four functionals, in PySCF, 2 runs (30 to 31 atoms): 3,719 to 7,145 s each on 32 vCPUs (AMD EPYC).", "search over shapes, conformers and spins, with the learned potential OrbMol-v2, 2 runs (2 to 3 atoms): 9 to 13 s each on 4 vCPUs (Intel Xeon).", "ωB97X-D3(BJ) relaxations and vibrations, and single points in four functionals, in PySCF, 2 runs (2 to 3 atoms): 7 to 18 s each on 4 vCPUs (AMD EPYC).", "search for a reaction's path, with the learned potential OrbMol-v2, 2 runs (33 atoms): 2,029 to 2,086 s each on 16 vCPUs (AMD EPYC).", "ωB97X-D3(BJ) saddle search and vibrations, and single points in four functionals, in PySCF (33 atoms): 11,426 s on 32 vCPUs (Intel Xeon).", "ωB97X-D3(BJ) relaxation of a complex, its vibrations, and single points in four functionals, in PySCF, 2 runs (33 atoms): 9,298 to 11,508 s each on 32 vCPUs (AMD EPYC)."]}